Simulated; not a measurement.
{"reaction": "AlF3 + SiCl4 → AlClF2 + SiCl3F", "what": "Exchange of ligands in the gas: F on Al changes places with Cl on the Si of SiCl4.", "about": "One reaction of two uncharged molecules in the gas. The first is a precursor for atomic layer or chemical vapour deposition, a fragment of one or the product of its earlier exchanges, and the other a co-reactant, etchant, by-product or radical that it may meet. Such reactions run where doses overlap, and are only analogues of those on a surface. The reaction was listed by rule, so the same pair may react faster in another way, and its molecules may never have been made. Each is taken as a monomer, though some, such as BH3 and many of Al's, dimerise. Formulas show which atoms are joined, and no multiple bonds.", "method": {"program": "PySCF 2.15.1, in Gaussian basis sets with density fitting. Elements beyond Kr have scalar-relativistic core potentials, and lighter ones no relativity.", "search": "The learned potential OrbMol-v2 searched each molecule's shapes, conformers and spins. It sought the path from random guesses with the bonds half made, and by drawing the free molecules together, and followed each saddle down on both sides. Isomers of one complex are taken to interconvert freely.", "structures": "The lowest few forms of each molecule and the lowest path's saddles were relaxed in ωB97X-D3(BJ), in def2-TZVP with def2-SVP on C and H. So were that path's intermediates, and the reactants' complex and the deepest one where the potential binds them by over 34 kJ/mol, in one whole spin. That functional also gave the harmonic vibrations (by finite differences), the dipoles, the Mayer bond orders and the Hirshfeld charges, whose free atoms are spherical, spin-restricted Hartree–Fock ones.", "energies": "Single points on those structures in def2-TZVPD, with no counterpoise correction. ωB97M-V is the main method, and each molecule has the spin that is lowest in it. Open shells are unrestricted, and so is a singlet saddle, pair's complex or molecule with a partly filled d shell, where ωB97X-D3(BJ) finds that lower. Those states were tested for stability only in that functional, from which the others start. The d⁰ molecules of Cr, Ru and Os were tested too, unless a doubt says otherwise, but are taken as open shells only where all four functionals prefer that by 8 kJ/mol or more, since exact exchange favours it. Other singlet molecules are restricted and untested. r²SCAN has no exact exchange, and usually puts barriers too low. Spin–orbit coupling is left out, but for the levels of free O, OH and halogen atoms, which are from separate first-order PBE0 runs in our DFT code.", "CCSD(T)": "On restricted Hartree–Fock orbitals with a frozen core, in def2-TZVPP, plus MP2's change on going to def2-QZVPP. It isn't extrapolated to a complete basis. Transition metals' outer s and p shells, and the d shells of Ga to Br and In to I, are correlated in these valence bases with no counterpoise correction, which overbinds their saddles and complexes (by up to 26 kJ/mol, or 39%, in a few tests in MP2).", "thermal_terms": "Ideal gases at 1 bar, of rigid rotors with unscaled harmonic vibrations, each in one conformer. The entropy of modes under about 100 cm⁻¹ is damped by Grimme's formula. All the methods share these terms.", "rates": "Transition-state theory from the free reactants over each saddle, with Eckart's tunnelling. That is in series with their meeting, as hard spheres 5 Å across, and with the products' parting, by detailed balance with such a meeting (or for a single product, with its falling apart at kT/h). They're forward rates, in the limit of high pressure, with any complex in a steady state. An error of 10 kJ/mol changes one eightfold at 300 °C. The shared entropies' error can be tenfold too, and isn't in the spread."}, "known_errors": ["Against measurements on small molecules, ωB97M-V missed three of our five marks. Its reaction enthalpies are off by 7 kJ/mol on average (8%) in 27 cases with no transition metal, which passed, and by 20 (24%) in 14 with one, which missed. Its 16 rates of abstraction are off threefold on average, which passed. Its 12 other rates are off twentyfold, and their changes between like cases by 106%, which missed. The worst are its only two of transition metals: Ti(NMe2)4 with NH3 is ten million times too slow, for no known reason, and Fe(CO)4 with H2, which changes spin, 20,000 times too fast. Its 20 activation energies are off by 7 kJ/mol (42%), which missed. In that order CCSD(T), which lacks that Ti case, is off by 6%, 16%, elevenfold, eightfold and 21%. Four more cases have no calculated rate. Nearly all the rates are of silanes and germanes, and none is of Mo, W, Ru, Rh or Ir, nor of an exchange between centres, a silylation, an addition to an oxo or a transfer of O.", "In 47 random cases with a rate, most of them small, a separate search from other random starts gave one over ten times higher in 1 (2%), by 300,000 times, and over ten times lower in 2.", "DFT refines only the potential's lowest saddle for a stage, unless that fails. "], "molecules": {"AlF3": {"spin": "singlet", "reacting_bonds": ["Al–F 1.64 Å, order 1.15"], "charges_e": ["Al +0.86"], "dipole_D": 0.0, "symmetry_number": 6}, "SiCl4": {"spin": "singlet", "reacting_bonds": ["Si–Cl 2.02 Å, order 1.25"], "charges_e": ["Si +0.34"], "dipole_D": 0.01, "symmetry_number": 12}, "AlClF2": {"spin": "singlet", "reacting_bonds": ["Al–Cl 2.06 Å, order 1.27"], "charges_e": ["Al +0.75"], "dipole_D": 0.44, "symmetry_number": 2}, "SiCl3F": {"spin": "singlet", "reacting_bonds": ["Si–F 1.58 Å, order 1.18"], "charges_e": ["Si +0.42"], "dipole_D": 0.54, "symmetry_number": 3}}, "reaction_enthalpy_at_298_K_kJ_mol": {"ωB97M-V": -29.5, "PW6B95-D3(BJ)": -27.9, "PBE0-D3(BJ)": -26.3, "r²SCAN-D4": -31.5, "CCSD(T)": -28.8, "range": "5.2 kJ/mol, 18% of their mean size", "signs": "agree"}, "of_which_zero_point_kJ_mol": 0.8, "reaction_entropy_at_298_K_J_mol_K": 21.5, "ωB97M-V_reaction_free_energy_at_1_bar_kJ_mol": {"100 °C": -37.6, "200 °C": -39.8, "300 °C": -41.9, "400 °C": -44.1}, "paths": [{"whole_spin": "singlet", "tries": 192, "path": "The lowest found. A lower one may exist.", "stages": [{"saddle_between": "the reactants' complex and the products' complex, by descents in DFT", "imaginary_mode_cm-1": "93i", "enthalpy_over_the_free_reactants_at_298_K_kJ_mol": {"ωB97M-V": 2.9, "PW6B95-D3(BJ)": -0.2, "PBE0-D3(BJ)": 4.1, "r²SCAN-D4": -0.9, "CCSD(T)": 13.6, "range": "14.5 kJ/mol, of values near zero", "signs": "too near zero to tell"}, "of_which_zero_point_kJ_mol": 3.2, "entropy_at_298_K_J_mol_K": -157.6, "parting": ["Al–F 1.80 Å, order 0.60", "Si–Cl 2.41 Å, order 0.60"], "forming": ["Al–Cl 2.19 Å, order 0.78", "Si–F 1.82 Å, order 0.63"], "charge_on_the_first_reactants_atoms_e": -0.09, "structure_Å": "Al 0.00 0.00 0.00; F -1.46 0.23 -0.70; F 1.14 1.30 -0.51; F 0.76 -1.45 -0.06; Cl 3.19 2.97 -0.29; Si 1.42 2.65 0.67; Cl -0.10 3.79 -0.01; Cl 0.21 1.00 1.94; Cl 1.95 3.41 2.50"}], "lowest_complexes_found": [{"what": "the products' complex", "enthalpy_over_the_free_reactants_at_298_K_kJ_mol": {"ωB97M-V": -80.9, "PW6B95-D3(BJ)": -80.2, "PBE0-D3(BJ)": -74.8, "r²SCAN-D4": -84.3, "range": "9.5 kJ/mol, 12% of their mean size", "signs": "agree"}, "entropy_at_298_K_J_mol_K": -133.1, "parting": ["Al–F 1.97 Å, order 0.37", "Si–Cl 4.27 Å, order 0.00"], "forming": ["Al–Cl 2.08 Å, order 1.20", "Si–F 1.65 Å, order 0.89"], "charge_on_the_first_reactants_atoms_e": -0.13}, {"what": "the reactants' complex", "enthalpy_over_the_free_reactants_at_298_K_kJ_mol": {"ωB97M-V": -40.6, "PW6B95-D3(BJ)": -43.3, "PBE0-D3(BJ)": -40.4, "r²SCAN-D4": -44.0, "range": "3.6 kJ/mol, 9% of their mean size", "signs": "agree"}, "entropy_at_298_K_J_mol_K": -131.4, "parting": ["Al–F 1.65 Å, order 1.06", "Si–Cl 2.09 Å, order 1.00"], "forming": ["Al–Cl 2.44 Å, order 0.41", "Si–F 3.26 Å, order 0.02"], "charge_on_the_first_reactants_atoms_e": -0.31}]}], "rates": {"°C": [100, 200, 300, 400], "log10_rate_constant_cm3_per_molecule_and_s": {"ωB97M-V": [-15.1, -14.9, -14.7, -14.6], "PW6B95-D3(BJ)": [-14.7, -14.6, -14.4, -14.3], "PBE0-D3(BJ)": [-15.3, -15.0, -14.8, -14.7], "r²SCAN-D4": [-14.6, -14.5, -14.4, -14.3], "CCSD(T)": [-16.6, -16.1, -15.7, -15.4], "range": [2.0, 1.6, 1.3, 1.1]}, "ωB97M-V_log10_chance_per_collision": [-5.6, -5.4, -5.3, -5.2], "ωB97M-V_limited_at_300_°C_by": "a saddle", "ωB97M-V_tunnelling_factor_at_the_highest_saddle": [1.0, 1.0, 1.0, 1.0]}, "run_times": ["search over shapes, conformers and spins, with the learned potential OrbMol-v2, 4 runs (4 to 5 atoms): 10 to 20 s each on 4 vCPUs (AMD EPYC, Intel Xeon).", "ωB97X-D3(BJ) relaxations and vibrations, and single points in four functionals, in PySCF, 2 runs (4 atoms): 55 to 58 s each on 4 vCPUs (AMD EPYC).", "ωB97X-D3(BJ) relaxations and vibrations, and single points in four functionals, in PySCF, 2 runs (5 atoms): 98 to 105 s each on 8 vCPUs (AMD EPYC).", "search for a reaction's path, with the learned potential OrbMol-v2, 2 runs (9 atoms): 184 to 266 s each on 16 vCPUs (AMD EPYC).", "ωB97X-D3(BJ) saddle search and vibrations, and single points in four functionals, in PySCF (9 atoms): 1,420 s on 16 vCPUs (AMD EPYC).", "ωB97X-D3(BJ) relaxation of a complex, its vibrations, and single points in four functionals, in PySCF, 2 runs (9 atoms): 518 to 573 s each on 16 vCPUs (AMD EPYC).", "CCSD(T) in a triple-zeta basis, and MP2 in that and a quadruple-zeta one, in PySCF (9 atoms): 1,178 s on 16 vCPUs (AMD EPYC).", "CCSD(T) in a triple-zeta basis, and MP2 in that and a quadruple-zeta one, in PySCF, 2 runs (4 atoms): 43 to 60 s each on 4 vCPUs (AMD EPYC).", "CCSD(T) in a triple-zeta basis, and MP2 in that and a quadruple-zeta one, in PySCF, 2 runs (5 atoms): 164 to 212 s each on 8 vCPUs (AMD EPYC)."]}